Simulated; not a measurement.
{"formula": "Ca5CrN5", "space_group": "C2/m", "property": "orbital make-up of the electronic states", "method": {"name": "r²SCAN, with Löwdin's projections of the states", "program": "our DFT code", "known_error": "In our tests on 61 crystals, our DFT code and VASP agreed within 0.05 eV on a centre and 1 point on a share nine times in ten, but another choice of orbitals often changes a share by 10 to 60% of itself, and typically moves a centre by 0.1 eV, or by 0.3 for an early metal's d and 0.7 for a metal's p."}, "notes": ["Our DFT code projects the states on free atoms' orbitals, made orthogonal by Löwdin's method, and our own script averages over energy, so counts and shares are approximate.", "A shell's centre is the mean energy of the middle 80% of its filled states, over all its element's atoms, and its marks are the means around their 10% and 90% points. Its count includes its share of the bonds, so a formally empty shell has one too.", "What a shell has below the lowest energy that is counted, as in the 2s bands of N, O and F, is left out, so its count can be short.", "Energies are from the valence-band top, and states are counted down to −12 eV. A shell may have gaps between its marks, so its centre is a mean and needn't be a level. Weight in a distant band can pull a mark far out, and the centre too.", "The shares of the highest filled and the lowest empty state are means over any states that are degenerate with them. Those within 0.3 eV can differ, since a flatter band nearby can outweigh that state.", "The empty d shell of Ca is projected on for the shares, and not for the counts.", "The d shell of Ca is wide enough to take in part of the neighbours' states, so its weight in the filled states can be too high."], "caution": "Some of these results are doubtful; see the notes after them.", "structure": {"cell": {"a": 9.488, "b": 10.662, "c": 8.393, "beta": 110.95}, "sites": [["Ca", "4i", 0.0768, 0, 0.1954], ["Ca", "4i", 0.3351, 0, 0.0071], ["Ca", "4i", 0.3923, 0, 0.6109], ["Ca", "8j", 0.1724, 0.2722, 0.7578], ["Cr", "4g", 0, 0.2436, 0], ["N", "4i", 0.3399, 0, 0.315], ["N", "8j", 0.0745, 0.3372, 0.1796], ["N", "8j", 0.1365, 0.1455, 0.9791]], "relaxed_in": "r²SCAN", "starting_structure": "a guess, made by putting other elements into another crystal's structure, and relaxing or resizing it with learned potentials"}, "values": {"filled_shells": {"Cr 3d": {"electrons_per_atom": 4.2, "centre_eV": -4.68, "lower_mark_eV": -5.1, "upper_mark_eV": -3.7}, "N 2p": {"electrons_per_atom": 4.5, "centre_eV": -2.96, "lower_mark_eV": -4.8, "upper_mark_eV": -1.3}}, "shares_within_0.3_eV_of_the_valence_band_top_percent": {"Ca 3d": 33, "N 2p": 13, "Cr 3d": 5, "the rest": 49}, "shares_within_0.3_eV_of_the_conduction_band_bottom_percent": {"Ca 3d": 33, "Cr 3d": 24, "N 2p": 10, "the rest": 33}, "shares_of_the_highest_filled_state_percent": {"Ca 3d": 30, "N 2p": 18, "Cr 3d": 5, "the rest": 47}, "shares_of_the_lowest_empty_state_percent": {"Ca 3d": 33, "Cr 3d": 28, "N 2p": 5, "the rest": 34}}, "ground_state": {"method": "r²SCAN", "program": "our DFT code", "energy_above_hull_meV_per_atom": 24, "magnetic_order": "none"}, "notes_on_the_results": {"notes": ["The rest of the states lies in shells that aren't named, such as most elements' outer s, or in no orbital, as between the atoms. At the valence-band top it is so large that the named shells are a poor description. Most metals' empty p shells aren't projected on, so their neighbours' counts and shares take in part of that weight.", "The remaining notes are on the crystal's structure and ground state.", "Another structure of this formula, one built by analogy with a form of Ca₅VN₅, in space group Pbcm, lies 15 meV per atom below the crystal.", "In r²SCAN, a gap as narrow as this crystal's is often half the real one, or less."]}, "run_times": {"this_property": ["Our DFT code, r²SCAN single point with density of states, 2 runs (22 atoms, 100 k-points, 448-point k-mesh for the density of states): 49 to 59 s each on 16 vCPUs (AMD EPYC).", "Of these, the runs added for the analysis of the shells (methods run: r²SCAN) used 13 vCPU-minutes.", "Of these, the runs added for the analysis of the band edges (methods run: r²SCAN) used 16 vCPU-minutes.", "A calculation may also rest on runs that weren't added for it."]}}